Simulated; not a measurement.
{"series": "Bi clusters on graphene", "what_changes": "the number of atoms", "about": "These values are gathered from the members' own records, and the series may have further members that aren't given here. A pair of members is compared in the methods that have both. The methods disagree on it if two put it in opposite orders, each by more than any stated margin, and it's otherwise too close to tell if one is within that margin. Signs are counted likewise. A percentage is null where the mean size is within the margin. Agreement between methods doesn't show that they're right.", "quantities": [{"quantity": "binding of the last atom, against a lone adatom, in eV", "methods_and_checks": ["Slab DFT in our DFT code, on the lowest flat and heaped clusters that a search with learned potentials and DFT found. Each semilocal method relaxed those, and any hybrid's or VASP's values are single points. A positive binding is a gain. One that breaks or much stretches a bond of the slab counts as reacted, and is used only where no other was found, or where most clusters react. A cluster is heaped if an atom sits on top of others, or stands over 1.2 Å above one and clearly further from the slab, so an upright one counts. Any other is called flat, and can be tilted, puckered or even three-dimensional. Either may be a saddle. This method missed our own marks against measurements. In r²SCAN+rVV10, dimers' binding on metals had a median error of 47% (0.09 eV; always guessing the measured median gives 34%), too strong in 6 of 14, with the right sign in 10 of 11 changes over 0.1 eV. Lone atoms' binding, nearly all on metals, had a median error of 26% (0.53 eV; always guessing the measured median gives 15%), too strong in 21 of 26, with the right sign in 48 of 62 changes over 0.1 eV. Whether the flat cluster of six is the lower gave the observed wetting in 50 of 59 pairs, and wrongly said 'wets' in 9 and 'does not wet' in 0, while guessing that metals alone are wetted gets 50. No nitride, silica or passivated face was among these. The search can miss a form's lowest cluster, and the slab, its mesh or a sheet's cell can be too small. A search of twice the effort from another seed, on 25 random pairs whose surface mostly stays intact, ended over 0.1 eV lower for 8 of 129 structures and as much higher for 1 (by at most 1.2 eV, or 11% of that one's binding against free atoms). It found 6 forms that the first hadn't, and missed 3. With a denser mesh (and a metal one layer thicker) or a wider sheet, the binding per atom of 12 clusters of four against free atoms moved by at most 0.09 eV (2%). Heaped less flat moved by at most 0.11 eV (10% of its mean size), but for one case whose new search missed the lowest heap, by 2.0 eV."], "members": [{"member": "2 atoms", "r²SCAN+rVV10": 2.23, "PBEsol": 3.09, "rev-vdW-DF2": 2.92}, {"member": "3 atoms", "r²SCAN+rVV10": 2.13, "PBEsol": 2.47, "rev-vdW-DF2": 2.22}, {"member": "4 atoms", "r²SCAN+rVV10": 3.29, "PBEsol": 4.01, "rev-vdW-DF2": 3.58}, {"member": "5 atoms", "note": "Its own record lists doubts.", "r²SCAN+rVV10": 1.25, "PBEsol": 1.63, "rev-vdW-DF2": 1.46}, {"member": "6 atoms", "note": "Its own record lists doubts.", "r²SCAN+rVV10": 2.34, "PBEsol": 2.93, "rev-vdW-DF2": 2.66}], "agreement": {"margin": 0.05, "all methods": {"on_each_member's_sign": {"agree": 5, "disagree": 0}, "on_each_pair's_order": {"agree": 9, "disagree": 1}}, "PBEsol against r²SCAN+rVV10": {"on_each_member's_sign": {"agree": 5, "disagree": 0}, "on_each_pair's_order": {"agree": 9, "disagree": 1}, "mean_difference": 0.578, "mean_absolute_difference_as_percent_of_the_mean_size": 25.7, "mean_absolute_difference_in_changes_between_members_as_percent_of_their_mean_size": 32.2}, "rev-vdW-DF2 against r²SCAN+rVV10": {"on_each_member's_sign": {"agree": 5, "disagree": 0}, "on_each_pair's_order": {"agree": 9, "disagree": 1}, "mean_difference": 0.32, "mean_absolute_difference_as_percent_of_the_mean_size": 14.2, "mean_absolute_difference_in_changes_between_members_as_percent_of_their_mean_size": 30.5}}}, {"quantity": "heaped less flat, for the whole cluster (positive if flat is lower), in eV", "methods_and_checks": ["Slab DFT in our DFT code, on the lowest flat and heaped clusters that a search with learned potentials and DFT found. Each semilocal method relaxed those, and any hybrid's or VASP's values are single points. A positive binding is a gain. One that breaks or much stretches a bond of the slab counts as reacted, and is used only where no other was found, or where most clusters react. A cluster is heaped if an atom sits on top of others, or stands over 1.2 Å above one and clearly further from the slab, so an upright one counts. Any other is called flat, and can be tilted, puckered or even three-dimensional. Either may be a saddle. This method missed our own marks against measurements. In r²SCAN+rVV10, dimers' binding on metals had a median error of 47% (0.09 eV; always guessing the measured median gives 34%), too strong in 6 of 14, with the right sign in 10 of 11 changes over 0.1 eV. Lone atoms' binding, nearly all on metals, had a median error of 26% (0.53 eV; always guessing the measured median gives 15%), too strong in 21 of 26, with the right sign in 48 of 62 changes over 0.1 eV. Whether the flat cluster of six is the lower gave the observed wetting in 50 of 59 pairs, and wrongly said 'wets' in 9 and 'does not wet' in 0, while guessing that metals alone are wetted gets 50. No nitride, silica or passivated face was among these. The search can miss a form's lowest cluster, and the slab, its mesh or a sheet's cell can be too small. A search of twice the effort from another seed, on 25 random pairs whose surface mostly stays intact, ended over 0.1 eV lower for 8 of 129 structures and as much higher for 1 (by at most 1.2 eV, or 11% of that one's binding against free atoms). It found 6 forms that the first hadn't, and missed 3. With a denser mesh (and a metal one layer thicker) or a wider sheet, the binding per atom of 12 clusters of four against free atoms moved by at most 0.09 eV (2%). Heaped less flat moved by at most 0.11 eV (10% of its mean size), but for one case whose new search missed the lowest heap, by 2.0 eV."], "members": [{"member": "3 atoms", "r²SCAN+rVV10": 0.13, "PBEsol": 0.05, "rev-vdW-DF2": 0.14}, {"member": "4 atoms", "r²SCAN+rVV10": -1.5, "PBEsol": -1.87, "rev-vdW-DF2": -1.66}, {"member": "5 atoms", "note": "Its own record lists doubts.", "r²SCAN+rVV10": -0.92, "PBEsol": -1.11, "rev-vdW-DF2": -0.82}], "agreement": {"margin": 0.05, "all methods": {"on_each_member's_sign": {"agree": 2, "disagree": 0, "too_close_to_tell": 1}, "on_each_pair's_order": {"agree": 3, "disagree": 0}}, "PBEsol against r²SCAN+rVV10": {"on_each_member's_sign": {"agree": 2, "disagree": 0, "too_close_to_tell": 1}, "on_each_pair's_order": {"agree": 3, "disagree": 0}, "mean_difference": -0.213, "mean_absolute_difference_as_percent_of_the_mean_size": 25.1, "mean_absolute_difference_in_changes_between_members_as_percent_of_their_mean_size": 17.8}, "rev-vdW-DF2 against r²SCAN+rVV10": {"on_each_member's_sign": {"agree": 3, "disagree": 0}, "on_each_pair's_order": {"agree": 3, "disagree": 0}, "mean_difference": -0.0167, "mean_absolute_difference_as_percent_of_the_mean_size": 10.6, "mean_absolute_difference_in_changes_between_members_as_percent_of_their_mean_size": 16.0}}}]}